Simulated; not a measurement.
{"material": "P4₂/mnm SnO₂(110) on R-3m ScAlCO(01-12)", "family": "junctions of semiconductors and insulators", "design": {"substrate": "ScAlCO", "film": "SnO2", "fit": 1}, "method": "One abrupt interface between two stoichiometric slabs in vacuum, at 0 K, with the film strained to the substrate. Indices are on the axes of each space group's standard setting. Each crystal was relaxed beforehand in r²SCAN+rVV10 in VASP. The learned potential PET-MAD ranked its faces and endings, and with D3 chose the arrangement, and but for magnetic metals and some other magnets set the film's thinning and inner displacements and each slab's far face, which DFT holds as they are. r²SCAN+rVV10 in our DFT code (PAW, 480 eV, dipole correction) relaxed up to 6 Å on each side of the interface, and the same atoms of each slab alone, for up to three pairs of endings. The values are those of the pair with the highest work of separation less the cost of its two cuts, which is the potential's less what the bare slabs gain in DFT. Band edges are those of the unstrained bulk crystals in HSE06, plus any spin–orbit shift from r²SCAN in VASP, lined up by the atoms' potentials in each slab's middle, and followed to the interface along any field there.", "check_against_measurements": {"summary": "The valence offsets were compared with published measurements on 103 pairs, whatever face was measured, and the conduction offsets on 40, many of them derived from measured gaps. They were 0.91 and 0.93 eV off (root mean square). Half of the valence offsets were within 0.38 eV, but 19 missed by over 1 eV, and the worst by 3.9 eV. Sorted afterwards, those with a face that is said to be made neutral by a partly filled plane, or with a warning of a field, did no better than predicting no change, and those with a gap of over 6 eV were about 1.2 eV off. The work and the dipole are unchecked. About a fifth of the library was added after this comparison: most of its magnets, ordered alloys and semimetals, every crystal of over 24 atoms, and those with Pr, Nd or a noble gas.", "properties": {"valence offset": {"bar": "missed, with a mean error in a change of 0.92 eV, against a bar of 0.35 and 1.76 for predicting no change", "least_change_taken_as_resolved": "0.95 eV"}, "conduction offset": {"bar": "missed, with a mean error in a change of 0.70 eV, against a bar of 0.35 and 1.42 for predicting no change", "least_change_taken_as_resolved": "0.95 eV"}}}, "known_limit": "Our DFT code often warns that a k-mesh, which is shifted off Γ, lacks the crystal's symmetry. For 107 bulk crystals with that warning, the HSE06 gaps were within 0.1 eV of VASP's. Its effect on the slabs is untested.", "warnings": ["Nothing tests how far the two crystals would react in time, or whether this interface could be grown. Other faces, endings or oxygen contents can give very different values."], "caution": "Some of these results are doubtful; see the notes after them.", "substrate": {"formula": "ScAlCO", "space_group": "R-3m", "lattice_lengths_A": [3.268, 3.268, 30.049], "face": "(01-12)", "cells_in_the_ending": 1, "outer_planes_before_relaxing": "Al, O at 0.3 Å, C at 0.8 Å, Sc₂ at 1.5 Å (the cut goes through a plane of Al₂O, and leaves it partly filled, with Al)", "on_the_relaxed_bare_face": "each element's outermost atom lies at a depth of 0.0 Å for Al, 0.1 Å for O, 0.4 Å for C and 1.1 Å for Sc", "hse06_gap_eV": 1.17, "r2scan_rvv10_gap_without_spin_orbit_coupling_eV": 0.6, "spin_orbit_coupling_included": false, "bare_ionisation_energy_eV": 3.65, "bare_electron_affinity_eV": 2.48}, "film": {"formula": "SnO2", "space_group": "P4_2/mnm", "lattice_lengths_A": [4.752, 4.752, 3.205], "face": "(110)", "cells_in_the_ending": 1, "outer_planes_before_relaxing": "O, Sn₂O₂ at 1.3 Å, O at 2.6 Å", "on_the_relaxed_bare_face": "each element's outermost atom lies at a depth of 0.0 Å for O and 1.1 Å for Sn", "note": "The lattice lengths are the unstrained crystal's, and the bare levels the strained film's.", "hse06_gap_eV": 2.85, "r2scan_rvv10_gap_without_spin_orbit_coupling_eV": 1.75, "spin_orbit_coupling_included": true, "bare_ionisation_energy_eV": 8.99, "bare_electron_affinity_eV": 6.13}, "fit": "3 cells of SnO₂(110) on 2 of ScAlCO(01-12), with [001] along [2-1-10], in 66.6 Å² and 236 atoms; the film is strained by +2.0% and +1.1% in the plane and −0.5% along its normal", "values": {"valence_offset_eV": -2.96, "conduction_offset_eV": -1.27, "work_of_separation_J_per_m2": 1.72, "shortest_distance_across_A": 1.79, "interface_dipole_eV": 2.37, "alignment": "a broken gap (type III), with the lower conduction edge in SnO₂ and the higher valence edge in ScAlCO"}, "standard_errors": {"valence_offset_eV": 0.2, "conduction_offset_eV": 0.2, "interface_dipole_eV": 0.2}, "definitions": {"valence_offset_eV": "The film's valence edge less the substrate's.", "conduction_offset_eV": "The film's conduction edge less the substrate's.", "work_of_separation_J_per_m2": "The energy to part the interface into two relaxed slabs, with the film still strained.", "shortest_distance_across_A": "The shortest distance between an atom of the substrate and one of the film.", "interface_dipole_eV": "How far joining raises the film's levels against the substrate's, from where a common vacuum level puts them.", "standard_errors": "Rough allowances for tied endings, a field in a slab, charge in r²SCAN's bands or a semimetal's gap on the k-mesh. They aren't statistical, and leave out the method's own error."}, "search": ["the learned potential PET-MAD, with D3's dispersion, relaxed 32 placings, and has a work of separation of 1.91 J/m² for this one", "ScAlCO ends, before relaxing and in one cell of its face, in Al, O at 0.3 Å, C at 0.8 Å, Sc₂ at 1.5 Å (the cut goes through a plane of Al₂O, and leaves it partly filled, with Al)", "SnO₂ ends, before relaxing and in one cell of its face, in O, Sn₂O₂ at 1.3 Å, O at 2.6 Å"], "other_endings": [], "bonding": "shortest distance across 1.79 Å (O–Al, the film's atom first); contacts within 1.17 times their covalent radii and 0.7 Å of both atoms' shortest: O–Al 3.0 per nm² at 1.79–1.84 Å, O–Sc 6.0 per nm² at 2.01–2.73 Å, Sn–O 1.5 per nm² at 2.09 Å, Sn–C 1.5 per nm² at 2.33 Å", "structure": {"cell_A": [[3.268, 0.0, 0.0], [0.0, 20.385, 0.0], [0.0, 0.0, 56.0]], "symbols": "Al O C Sc Sc C O Al Al O C Sc Sc C O Al Al O C Sc Sc C O Al Al O C Sc Sc C O Al Al O C Sc Sc C O Al Al O C Sc Sc C O Al Al O C Sc Sc C O Al Al O C Sc Sc C O Al Al O C Sc Sc C O Al Al O C Sc Sc C O Al Al O C Sc Sc C O Al Al O C Sc Sc C O Al Al O C Sc Sc C O Al Al O C Sc Sc C O Al Al O C Sc Sc C O Al Al O C Sc Sc C O Al O Sn Sn O O O O Sn Sn O O O O Sn Sn O O O O Sn Sn O O O O Sn Sn O O O O Sn Sn O O O O Sn Sn O O O O Sn Sn O O O O Sn Sn O O O O Sn Sn O O O O Sn Sn O O O O Sn Sn O O O O Sn Sn O O O O Sn Sn O O O O Sn Sn O O O O Sn Sn O O O O Sn Sn O O O O Sn Sn O O O", "substrate_atoms": 128, "positions_from_the_learned_potential_A": [[0.0, 9.09, 7.13], [3.27, 7.31, 7.22], [1.63, 9.97, 7.58], [1.63, 6.6, 8.27], [3.27, 1.52, 8.26], [1.63, 2.94, 8.91], [0.0, 5.7, 9.35], [1.63, 9.67, 9.61], [3.27, 3.89, 9.65], [1.63, 7.84, 9.92], [0.0, 0.34, 10.35], [3.27, 6.98, 11.04], [1.63, 1.98, 11.03], [0.0, 3.58, 11.68], [1.63, 6.24, 12.15], [0.0, 10.18, 12.35], [1.63, 4.44, 12.47], [0.0, 8.38, 12.69], [1.63, 0.86, 13.14], [1.63, 7.57, 13.8], [0.0, 2.48, 13.8], [1.63, 4.09, 14.46], [0.0, 6.76, 14.91], [1.63, 0.51, 15.13], [0.0, 4.96, 15.25], [1.63, 8.9, 15.47], [0.0, 1.39, 15.92], [0.0, 8.1, 16.58], [1.63, 3.0, 16.58], [0.0, 4.61, 17.24], [1.63, 7.29, 17.69], [0.0, 1.04, 17.91], [1.63, 5.49, 18.03], [0.0, 9.43, 18.25], [1.63, 1.91, 18.71], [1.63, 8.62, 19.36], [0.0, 3.52, 19.36], [1.63, 5.14, 20.02], [0.0, 7.81, 20.48], [1.63, 1.56, 20.69], [3.27, 6.01, 20.81], [1.63, 9.95, 21.03], [0.0, 2.44, 21.49], [0.0, 9.14, 22.14], [1.63, 4.05, 22.14], [3.27, 5.66, 22.8], [1.63, 8.34, 23.26], [3.27, 2.08, 23.47], [1.63, 6.55, 23.54], [0.0, 0.3, 23.79], [1.63, 2.97, 24.31], [1.63, 9.82, 24.9], [3.27, 4.49, 24.97], [1.63, 6.13, 25.69], [0.0, 8.88, 25.59], [1.63, 2.56, 26.33], [0.0, 7.19, 25.95], [1.64, 0.79, 26.58], [3.27, 3.52, 27.14], [0.0, 20.17, 27.66], [1.63, 4.77, 27.94], [1.64, 6.94, 27.24], [0.0, 9.29, 28.87], [0.0, 7.59, 28.33], [0.0, 19.28, 7.13], [3.27, 17.5, 7.22], [1.63, 20.16, 7.58], [1.63, 16.79, 8.27], [3.27, 11.72, 8.26], [1.63, 13.13, 8.91], [0.0, 15.89, 9.35], [1.63, 19.86, 9.61], [3.27, 14.08, 9.65], [1.63, 18.03, 9.92], [0.0, 10.54, 10.35], [3.27, 17.17, 11.04], [1.63, 12.18, 11.03], [0.0, 13.78, 11.68], [1.63, 16.44, 12.15], [0.0, 20.37, 12.35], [1.63, 14.63, 12.47], [0.0, 18.57, 12.69], [1.63, 11.06, 13.14], [1.63, 17.76, 13.8], [0.0, 12.67, 13.8], [1.63, 14.28, 14.46], [0.0, 16.96, 14.91], [1.63, 10.7, 15.13], [0.0, 15.16, 15.25], [1.63, 19.1, 15.47], [0.0, 11.58, 15.92], [0.0, 18.29, 16.58], [1.63, 13.19, 16.58], [0.0, 14.8, 17.24], [1.63, 17.48, 17.69], [0.0, 11.23, 17.91], [1.63, 15.68, 18.03], [0.0, 19.62, 18.25], [1.63, 12.1, 18.71], [1.63, 18.81, 19.36], [0.0, 13.72, 19.36], [1.63, 15.33, 20.02], [0.0, 18.0, 20.48], [1.63, 11.75, 20.69], [3.27, 16.2, 20.81], [1.63, 20.14, 21.03], [0.0, 12.63, 21.49], [0.0, 19.34, 22.14], [1.63, 14.24, 22.14], [3.27, 15.85, 22.8], [1.63, 18.53, 23.26], [3.27, 12.29, 23.4], [1.63, 16.72, 23.61], [0.0, 10.53, 23.68], [1.63, 13.12, 24.19], [1.63, 19.85, 24.92], [3.27, 14.72, 24.89], [1.64, 16.25, 25.66], [0.0, 18.91, 25.85], [1.63, 12.77, 26.1], [0.0, 17.14, 26.35], [1.63, 11.03, 26.74], [3.27, 13.51, 26.94], [3.27, 11.28, 27.98], [1.64, 14.92, 27.73], [0.0, 16.49, 28.49], [1.64, 19.02, 27.95], [1.64, 17.53, 28.79], [0.0, 9.48, 48.87], [0.0, 12.88, 47.47], [1.64, 9.48, 47.73], [1.63, 14.13, 47.72], [1.64, 11.62, 47.72], [0.01, 9.48, 46.29], [0.0, 12.88, 45.48], [0.0, 16.27, 44.25], [1.64, 12.88, 44.17], [1.64, 10.81, 44.21], [1.64, 14.95, 44.21], [0.0, 12.88, 42.93], [0.0, 16.28, 42.17], [0.0, 12.88, 40.88], [1.64, 16.28, 40.88], [1.64, 14.19, 40.88], [1.64, 11.57, 40.88], [0.0, 16.28, 39.59], [0.0, 12.88, 38.83], [0.0, 16.28, 37.54], [1.64, 12.88, 37.54], [1.64, 10.79, 37.54], [1.64, 14.97, 37.54], [0.0, 12.88, 36.25], [0.0, 16.28, 35.49], [0.0, 12.88, 34.24], [1.64, 16.27, 34.2], [1.64, 14.2, 34.15], [1.64, 11.57, 34.14], [0.0, 16.24, 32.78], [0.0, 12.93, 32.17], [0.0, 16.13, 30.75], [1.64, 12.73, 30.95], [1.64, 10.68, 30.93], [1.64, 14.79, 30.53], [0.0, 12.42, 29.64], [0.0, 2.69, 48.87], [0.0, 6.08, 47.47], [1.64, 2.68, 47.73], [1.63, 7.33, 47.72], [1.64, 4.83, 47.72], [0.01, 2.68, 46.29], [0.0, 6.08, 45.48], [0.0, 9.48, 44.25], [1.64, 6.08, 44.17], [1.64, 4.01, 44.21], [1.64, 8.15, 44.21], [0.0, 6.08, 42.93], [0.0, 9.48, 42.17], [0.0, 6.08, 40.88], [1.64, 9.48, 40.88], [1.64, 7.39, 40.88], [1.64, 4.77, 40.88], [0.0, 9.48, 39.59], [0.0, 6.09, 38.83], [0.0, 9.48, 37.54], [1.64, 6.08, 37.54], [1.64, 4.0, 37.54], [1.64, 8.17, 37.54], [0.0, 6.08, 36.25], [0.0, 9.48, 35.49], [0.0, 6.07, 34.25], [1.64, 9.48, 34.25], [1.64, 7.38, 34.11], [1.64, 4.77, 34.19], [0.0, 9.44, 32.94], [0.0, 5.89, 32.16], [0.0, 9.43, 30.94], [1.64, 6.1, 30.97], [1.64, 4.13, 30.3], [1.64, 8.11, 30.91], [0.01, 6.24, 29.54], [0.0, 16.28, 48.87], [0.0, 19.67, 47.47], [1.64, 16.27, 47.73], [1.63, 0.54, 47.72], [1.64, 18.42, 47.72], [0.01, 16.27, 46.29], [0.0, 19.67, 45.48], [0.0, 2.68, 44.25], [1.64, 19.67, 44.17], [1.64, 17.6, 44.21], [1.64, 1.36, 44.21], [0.0, 19.67, 42.93], [0.0, 2.69, 42.17], [0.0, 19.67, 40.88], [1.64, 2.69, 40.88], [1.64, 0.6, 40.88], [1.64, 18.36, 40.88], [0.0, 2.69, 39.59], [0.0, 19.68, 38.83], [0.0, 2.69, 37.54], [1.64, 19.67, 37.54], [1.64, 17.59, 37.54], [1.64, 1.38, 37.54], [0.0, 19.67, 36.25], [0.0, 2.69, 35.49], [0.0, 19.68, 34.25], [1.64, 2.7, 34.24], [1.63, 0.62, 34.15], [1.63, 18.35, 34.14], [0.0, 2.81, 32.88], [0.0, 19.72, 32.2], [0.0, 2.79, 30.86], [1.64, 19.85, 30.96], [1.64, 17.72, 30.63], [1.64, 1.55, 30.83], [0.0, 20.09, 29.7]], "relaxed_positions_A": [[0.0, 9.09, 7.13], [3.27, 7.31, 7.22], [1.63, 9.97, 7.58], [1.63, 6.6, 8.27], [3.27, 1.52, 8.26], [1.63, 2.94, 8.91], [0.0, 5.7, 9.35], [1.63, 9.67, 9.61], [3.27, 3.89, 9.65], [1.63, 7.84, 9.92], [0.0, 0.34, 10.35], [3.27, 6.98, 11.04], [1.63, 1.98, 11.03], [0.0, 3.58, 11.68], [1.63, 6.24, 12.15], [0.0, 10.18, 12.35], [1.63, 4.44, 12.47], [0.0, 8.38, 12.69], [1.63, 0.86, 13.14], [1.63, 7.57, 13.8], [0.0, 2.48, 13.8], [1.63, 4.09, 14.46], [0.0, 6.76, 14.91], [1.63, 0.51, 15.13], [0.0, 4.96, 15.25], [1.63, 8.9, 15.47], [0.0, 1.39, 15.92], [0.0, 8.1, 16.58], [1.63, 3.0, 16.58], [0.0, 4.61, 17.24], [1.63, 7.29, 17.69], [0.0, 1.04, 17.91], [1.63, 5.49, 18.03], [0.0, 9.43, 18.25], [1.63, 1.91, 18.71], [1.63, 8.62, 19.36], [0.0, 3.52, 19.36], [1.63, 5.14, 20.02], [0.0, 7.81, 20.48], [1.63, 1.56, 20.69], [3.27, 6.01, 20.81], [1.63, 9.95, 21.03], [0.0, 2.44, 21.49], [0.0, 9.14, 22.14], [1.63, 4.05, 22.14], [3.27, 5.66, 22.8], [1.63, 8.34, 23.26], [3.27, 2.07, 23.48], [1.63, 6.55, 23.55], [0.0, 0.28, 23.78], [1.63, 2.96, 24.31], [1.63, 9.79, 24.91], [3.27, 4.47, 25.0], [1.63, 6.12, 25.63], [0.0, 8.87, 25.63], [1.63, 2.56, 26.34], [0.0, 7.16, 25.95], [1.63, 0.79, 26.59], [3.27, 3.53, 27.13], [0.0, 20.17, 27.7], [1.63, 4.72, 28.05], [1.64, 6.89, 27.25], [0.0, 9.28, 28.88], [0.0, 7.57, 28.34], [0.0, 19.28, 7.13], [3.27, 17.5, 7.22], [1.63, 20.16, 7.58], [1.63, 16.79, 8.27], [3.27, 11.72, 8.26], [1.63, 13.13, 8.91], [0.0, 15.89, 9.35], [1.63, 19.86, 9.61], [3.27, 14.08, 9.65], [1.63, 18.03, 9.92], [0.0, 10.54, 10.35], [3.27, 17.17, 11.04], [1.63, 12.18, 11.03], [0.0, 13.78, 11.68], [1.63, 16.44, 12.15], [0.0, 20.37, 12.35], [1.63, 14.63, 12.47], [0.0, 18.57, 12.69], [1.63, 11.06, 13.14], [1.63, 17.76, 13.8], [0.0, 12.67, 13.8], [1.63, 14.28, 14.46], [0.0, 16.96, 14.91], [1.63, 10.7, 15.13], [0.0, 15.16, 15.25], [1.63, 19.1, 15.47], [0.0, 11.58, 15.92], [0.0, 18.29, 16.58], [1.63, 13.19, 16.58], [0.0, 14.8, 17.24], [1.63, 17.48, 17.69], [0.0, 11.23, 17.91], [1.63, 15.68, 18.03], [0.0, 19.62, 18.25], [1.63, 12.1, 18.71], [1.63, 18.81, 19.36], [0.0, 13.72, 19.36], [1.63, 15.33, 20.02], [0.0, 18.0, 20.48], [1.63, 11.75, 20.69], [3.27, 16.2, 20.81], [1.63, 20.14, 21.03], [0.0, 12.63, 21.49], [0.0, 19.34, 22.14], [1.63, 14.24, 22.14], [3.27, 15.85, 22.8], [1.63, 18.53, 23.26], [3.27, 12.28, 23.41], [1.63, 16.73, 23.61], [0.0, 10.52, 23.7], [1.63, 13.13, 24.19], [1.63, 19.85, 24.94], [3.27, 14.74, 24.9], [1.63, 16.24, 25.65], [0.0, 18.91, 25.84], [1.63, 12.76, 26.1], [0.0, 17.15, 26.37], [1.63, 11.02, 26.74], [3.27, 13.5, 26.96], [3.27, 11.24, 27.98], [1.63, 14.91, 27.77], [0.0, 16.5, 28.47], [1.63, 19.0, 27.92], [1.63, 17.54, 28.82], [0.0, 9.47, 48.92], [-0.0, 12.86, 47.52], [1.63, 9.47, 47.78], [1.63, 14.12, 47.77], [1.63, 11.61, 47.77], [0.0, 9.47, 46.34], [0.0, 12.87, 45.53], [0.0, 16.26, 44.3], [1.64, 12.87, 44.22], [1.64, 10.8, 44.26], [1.64, 14.94, 44.26], [0.0, 12.87, 42.98], [0.0, 16.27, 42.22], [0.0, 12.87, 40.93], [1.64, 16.27, 40.93], [1.63, 14.18, 40.93], [1.63, 11.56, 40.93], [0.0, 16.26, 39.64], [0.0, 12.87, 38.88], [0.0, 16.27, 37.59], [1.64, 12.87, 37.59], [1.63, 10.78, 37.59], [1.63, 14.96, 37.59], [0.0, 12.87, 36.3], [0.0, 16.27, 35.54], [0.0, 12.87, 34.27], [1.64, 16.27, 34.24], [1.64, 14.19, 34.2], [1.64, 11.55, 34.19], [0.0, 16.22, 32.82], [0.0, 12.91, 32.19], [0.0, 16.11, 30.77], [1.64, 12.71, 30.95], [1.64, 10.67, 30.94], [1.64, 14.76, 30.51], [0.0, 12.37, 29.64], [0.0, 2.68, 48.92], [-0.0, 6.07, 47.52], [1.63, 2.67, 47.78], [1.63, 7.32, 47.77], [1.63, 4.82, 47.77], [0.0, 2.67, 46.34], [0.0, 6.07, 45.53], [0.0, 9.47, 44.3], [1.64, 6.07, 44.22], [1.64, 4.0, 44.26], [1.64, 8.14, 44.26], [0.0, 6.07, 42.98], [0.0, 9.47, 42.22], [0.0, 6.07, 40.93], [1.64, 9.47, 40.93], [1.63, 7.38, 40.93], [1.63, 4.76, 40.93], [0.0, 9.47, 39.64], [0.0, 6.07, 38.88], [0.0, 9.47, 37.59], [1.64, 6.07, 37.59], [1.63, 3.99, 37.59], [1.63, 8.16, 37.59], [0.0, 6.07, 36.3], [0.0, 9.47, 35.54], [0.0, 6.07, 34.29], [1.64, 9.47, 34.28], [1.64, 7.38, 34.2], [1.64, 4.77, 34.25], [0.0, 9.44, 32.97], [0.0, 5.96, 32.22], [0.0, 9.41, 30.96], [1.64, 6.09, 31.01], [1.64, 4.16, 30.35], [1.64, 8.1, 30.94], [0.0, 6.27, 29.57], [0.0, 16.27, 48.92], [-0.0, 19.66, 47.52], [1.63, 16.26, 47.78], [1.63, 0.53, 47.77], [1.63, 18.41, 47.77], [0.0, 16.26, 46.34], [0.0, 19.66, 45.53], [0.0, 2.67, 44.3], [1.64, 19.66, 44.22], [1.64, 17.59, 44.26], [1.64, 1.35, 44.26], [0.0, 19.66, 42.98], [0.0, 2.68, 42.22], [0.0, 19.66, 40.93], [1.64, 2.68, 40.93], [1.63, 0.59, 40.93], [1.63, 18.35, 40.93], [0.0, 2.67, 39.64], [0.0, 19.66, 38.88], [0.0, 2.68, 37.59], [1.64, 19.66, 37.59], [1.63, 17.58, 37.59], [1.63, 1.37, 37.59], [0.0, 19.66, 36.3], [0.0, 2.68, 35.54], [0.0, 19.66, 34.29], [1.64, 2.69, 34.25], [1.64, 0.61, 34.2], [1.64, 18.34, 34.22], [0.0, 2.82, 32.91], [0.0, 19.6, 32.25], [0.0, 2.72, 30.85], [1.64, 19.81, 31.02], [1.64, 17.67, 30.65], [1.64, 1.45, 31.02], [0.0, 20.0, 29.72]], "largest_force_eV_per_A": 0.067}, "notes_on_the_results": {"warnings": ["ScAlCO's bare levels, and so the dipole, are those of its partly filled plane, and may be far from a real surface's. So may the line-up, where the crystals hardly bond.", "The slab of SnO₂ carries a field, by which its levels are put 0.65 eV lower at the interface than in its middle. The values are less sure for that.", "In r²SCAN's narrower gaps the two crystals' bands overlap, so charge that passes between them may make the offsets too small.", "The joined cell has rearranged, moving an atom of C in ScAlCO by 2.0 Å, and another search could end elsewhere."]}, "run_times": ["structure search with the learned potential PET-MAD and D3 (236 atoms): 710 s on 16 vCPUs (AMD EPYC).", "r²SCAN+rVV10 potentials and edges of a bulk crystal in our DFT code, 2 runs (6 to 8 atoms): 5 to 6 s each on 16 vCPUs (AMD EPYC, Intel Xeon).", "HSE06 band edges of a bulk crystal in our DFT code, 2 runs (6 to 8 atoms): 5 to 6 s each on 16 vCPUs (AMD EPYC).", "r²SCAN+rVV10 relaxation of a slab in our DFT code, 3 runs (108 to 236 atoms): 145 to 1,189 s each on 16 vCPUs (AMD EPYC, Intel Xeon).", "r²SCAN+rVV10 single point of a slab in our DFT code (236 atoms): 269 s on 60 vCPUs (AMD EPYC).", "r²SCAN+rVV10 single point of a slab in our DFT code, 2 runs (108 to 128 atoms): 117 to 198 s each on 16 vCPUs (AMD EPYC, Intel Xeon)."]}